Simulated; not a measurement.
{"formula": "La5Pt3Cu2Al15", "space_group": "I4mm", "property": "Bader charges", "method": {"name": "r²SCAN, with Bader's analysis of the density", "program": "our DFT code", "known_error": "In our tests on over 100 crystals, our DFT code's and VASP's mean charges of an element differed by 0.01 e in the median, and by about 0.3 e at most, in perchlorates, where our DFT code's match a calculation with all the electrons."}, "notes": ["Sites are numbered by element in the order of the structure's list, and are given only where an element's atoms differ by 0.05 e or more.", "A Bader charge is not an oxidation state: in a salt it's usually smaller, and in an alloy it also counts how the atoms share the space.", "Our own script averages the atoms' charges, and gives any maximum of the density on a bond between two like atoms of a non-metal or metalloid to those atoms.", "Electrons between the atoms, as in an electride, count as an atom's unless the density has a maximum there.", "The values leave out spin–orbit coupling."], "structure": {"cell": {"a": 4.327, "c": 53.664}, "sites": [["La", "2a", 0, 0, 0], ["La", "2a", 0, 0, 0.1986], ["La", "2a", 0, 0, 0.3999], ["La", "2a", 0, 0, 0.5992], ["La", "2a", 0, 0, 0.7988], ["Pt", "2a", 0, 0, 0.3271], ["Pt", "2a", 0, 0, 0.7262], ["Pt", "2a", 0, 0, 0.928], ["Cu", "2a", 0, 0, 0.1261], ["Cu", "2a", 0, 0, 0.5274], ["Al", "2a", 0, 0, 0.0807], ["Al", "2a", 0, 0, 0.2811], ["Al", "2a", 0, 0, 0.4822], ["Al", "2a", 0, 0, 0.6802], ["Al", "2a", 0, 0, 0.8819], ["Al", "4b", 0, 0.5, 0.0498], ["Al", "4b", 0, 0.5, 0.1488], ["Al", "4b", 0, 0.5, 0.2495], ["Al", "4b", 0, 0.5, 0.3504], ["Al", "4b", 0, 0.5, 0.4511]], "relaxed_in": "r²SCAN", "starting_structure": "a guess, made by putting other elements into another crystal's structure, and relaxing or resizing it with learned potentials"}, "values": {"mean_charges_e": {"La": 1.44, "Pt": -3.52, "Cu": -2.17, "Al": 0.51}, "charges_of_unlike_sites_e": {"La1": 1.37, "La2": 1.48, "La3": 1.48, "La4": 1.38, "La5": 1.48, "Al1": -0.27, "Al2": -0.12, "Al3": -0.44, "Al4": 0.07, "Al5": -0.11, "Al6": 0.54, "Al7": 0.49, "Al8": 1.07, "Al9": 1.07, "Al10": 1.1}, "mean_basin_volumes_Å3": {"La": 22.5, "Pt": 36.0, "Cu": 25.8, "Al": 15.4}}, "ground_state": {"method": "r²SCAN", "program": "our DFT code", "energy_above_hull_meV_per_atom": 0, "magnetic_order": "none"}, "run_times": {"this_property": ["Our DFT code, r²SCAN single point with Bader charges (25 atoms, 225 k-points): 48 s on 16 vCPUs (AMD EPYC)."]}}